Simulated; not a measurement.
{"series": "Pairs of an interstitial H with a defect on a site of As in zinc-blende GaAs, at the charge +2", "what_changes": "the partner", "about": "These values are gathered from the members' own records, and the series may have further members that aren't given here. A pair of members is compared in the methods that have both. The methods disagree on it if two put it in opposite orders, each by more than any stated margin, and it's otherwise too close to tell if one is within that margin. Signs are counted likewise. A percentage is null where the mean size is within the margin. Agreement between methods doesn't show that they're right.", "quantities": [{"quantity": "the relaxation volume with the Fermi level tied to the conduction band's edge, in Å³", "methods_and_checks": ["Plane-wave PAW DFT, from supercells' stresses, with each method on its own lattice. Against measurements, and as a share of their mean size, HSE06 missed the volumes of 12 dopants in Si, Ge, GaAs and diamond by 20% on average, the pressure shifts of 16 levels in Si, Ge, GaAs and InP by 19%, and the traceless dipoles of 6 defects in Si and diamond by 26%, with every clear sign right. Most of those levels' shifts are largely the band's own. No other host was checked, and so no oxide or nitride."], "members": [{"member": "O on a site of As", "HSE06": 48.1, "DD-r²SCAN": 46.0, "r²SCAN": 45.4}, {"member": "S on a site of As", "note": "In the search this pair lay above its separated parts at every Fermi level, so it isn't bound, and would last only while they can't move.", "HSE06": 50.3, "DD-r²SCAN": 48.8, "r²SCAN": 48.3}, {"member": "Se on a site of As", "note": "In the search this pair lay above its separated parts at every Fermi level, so it isn't bound, and would last only while they can't move.", "HSE06": 56.1, "DD-r²SCAN": 54.6, "r²SCAN": 54.2}, {"member": "Te on a site of As", "note": "In the search this pair lay above its separated parts at every Fermi level, so it isn't bound, and would last only while they can't move.", "HSE06": 65.5, "DD-r²SCAN": 64.1, "r²SCAN": 63.8}, {"member": "a vacancy of As", "HSE06": 50.8, "DD-r²SCAN": 48.4, "r²SCAN": 47.6}], "agreement": {"margin": 0.7, "all methods": {"on_each_member's_sign": {"agree": 5, "disagree": 0}, "on_each_pair's_order": {"agree": 9, "disagree": 0, "too_close_to_tell": 1}}, "DD-r²SCAN against HSE06": {"on_each_member's_sign": {"agree": 5, "disagree": 0}, "on_each_pair's_order": {"agree": 9, "disagree": 0, "too_close_to_tell": 1}, "mean_difference": -1.78, "mean_absolute_difference_as_percent_of_the_mean_size": 3.3, "mean_absolute_difference_in_changes_between_members_as_percent_of_their_mean_size": 6.4}, "r²SCAN against HSE06": {"on_each_member's_sign": {"agree": 5, "disagree": 0}, "on_each_pair's_order": {"agree": 9, "disagree": 0, "too_close_to_tell": 1}, "mean_difference": -2.3, "mean_absolute_difference_as_percent_of_the_mean_size": 4.2, "mean_absolute_difference_in_changes_between_members_as_percent_of_their_mean_size": 9.4}}}]}